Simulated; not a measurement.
{"series": "Ions by the loss of OiPr from InClₙ(OiPr), in the gas", "what_changes": "the number of Cl ligands, n", "about": "These values are gathered from the members' own records, and the series may have further members that aren't given here. A pair of members is compared in the methods that have both. The methods disagree on it if two put it in opposite orders, each by more than any stated margin, and it's otherwise too close to tell if one is within that margin. Signs are counted likewise. A percentage is null where the mean size is within the margin. Agreement between methods doesn't show that they're right.", "quantities": [{"quantity": "the threshold at 0 K of dissociative attachment, with the electron on what is lost, in eV", "methods_and_checks": ["A threshold is the least energy that an electron has to bring for the parts at rest, with no barrier or resonance calculated, and a negative one means that the step gives out energy. Single points in PySCF, in a triple-zeta basis with diffuse functions (quadruple zeta for CCSD(T)), on ωB97X-D3(BJ) structures, with a shared spin–orbit shift and, unless the value is vertical, zero-point energy. A member may never have been made. Each ion has the lowest form that any start reached. Other isomers weren't searched for, and may lie lower. Thresholds of attachment aren't checked against measurements."], "members": [{"member": "e⁻ + In(OiPr) → In + OiPr⁻", "ωB97M-V": 1.72, "PBE0-D3(BJ)": 1.7, "r²SCAN-D4": 1.7, "B2GP-PLYP-D3(BJ)": 1.82, "CCSD(T)": 1.75}, {"member": "e⁻ + InCl(OiPr) → InCl + OiPr⁻", "ωB97M-V": -0.61, "PBE0-D3(BJ)": -0.53, "r²SCAN-D4": -0.45, "B2GP-PLYP-D3(BJ)": -0.62, "CCSD(T)": -0.65}], "agreement": {"margin": 0.05, "all methods": {"on_each_member's_sign": {"agree": 2, "disagree": 0}, "on_each_pair's_order": {"agree": 1, "disagree": 0}}, "PBE0-D3(BJ) against ωB97M-V": {"on_each_member's_sign": {"agree": 2, "disagree": 0}, "on_each_pair's_order": {"agree": 1, "disagree": 0}, "mean_difference": 0.03, "mean_absolute_difference_as_percent_of_the_mean_size": 4.3, "mean_absolute_difference_in_changes_between_members_as_percent_of_their_mean_size": 4.3}, "r²SCAN-D4 against ωB97M-V": {"on_each_member's_sign": {"agree": 2, "disagree": 0}, "on_each_pair's_order": {"agree": 1, "disagree": 0}, "mean_difference": 0.07, "mean_absolute_difference_as_percent_of_the_mean_size": 7.7, "mean_absolute_difference_in_changes_between_members_as_percent_of_their_mean_size": 7.7}, "B2GP-PLYP-D3(BJ) against ωB97M-V": {"on_each_member's_sign": {"agree": 2, "disagree": 0}, "on_each_pair's_order": {"agree": 1, "disagree": 0}, "mean_difference": 0.045, "mean_absolute_difference_as_percent_of_the_mean_size": 4.7, "mean_absolute_difference_in_changes_between_members_as_percent_of_their_mean_size": 4.7}, "CCSD(T) against ωB97M-V": {"on_each_member's_sign": {"agree": 2, "disagree": 0}, "on_each_pair's_order": {"agree": 1, "disagree": 0}, "mean_difference": -0.005, "mean_absolute_difference_as_percent_of_the_mean_size": 3.0, "mean_absolute_difference_in_changes_between_members_as_percent_of_their_mean_size": 3.0}}}]}